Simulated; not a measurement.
{"series": "The ideal strength of wurtzite GaN in tension along [0 0 0 1], with a guest on 1 of 2 Ga sites", "what_changes": "the guest", "about": "These values are gathered from the members' own records, and the series may have further members that aren't given here. A pair of members is compared in the methods that have both. The methods disagree on it if two put it in opposite orders, each by more than any stated margin, and it's otherwise too close to tell if one is within that margin. Signs are counted likewise. A percentage is null where the mean size is within the margin. Agreement between methods doesn't show that they're right.", "quantities": [{"quantity": "the peak stress, in GPa", "methods_and_checks": ["The ideal strength is the first peak of the true stress against the engineering strain, along a path that keeps the cell's periodicity and the symmetry that the load leaves. It is an upper bound for a crystal with no defects, and real ones usually fail far below it. But where a guest's first peak comes at under 65% of the strain of the pure host's, its path is followed on, and a clearly higher peak is given in its place, unless the cell keeps a strain of over 5% along the load, or a change in energy of over 0.2 eV, once it's unloaded from there. Each functional followed its own path in VASP 6.6.1 (a patched build), but any value of HSE06's is an estimate from a single point. Earlier instabilities were tested only in the pure host. Values of this sort haven't been checked against measurements."], "members": [{"member": "Al", "r2SCAN": 38.1, "PBEsol": 37.1, "RPBE": 30.3, "HSE06": 38.4}, {"member": "Sc", "r2SCAN": 27.7, "PBEsol": 27.0, "RPBE": 21.7, "HSE06": 27.9}, {"member": "In", "r2SCAN": 29.9, "PBEsol": 29.2, "RPBE": 22.5, "HSE06": 30.7}], "agreement": {"margin": 0.2, "all methods": {"on_each_member's_sign": {"agree": 3, "disagree": 0}, "on_each_pair's_order": {"agree": 3, "disagree": 0}}, "PBEsol against r2SCAN": {"on_each_member's_sign": {"agree": 3, "disagree": 0}, "on_each_pair's_order": {"agree": 3, "disagree": 0}, "mean_difference": -0.8, "mean_absolute_difference_as_percent_of_the_mean_size": 2.5, "mean_absolute_difference_in_changes_between_members_as_percent_of_their_mean_size": 2.9}, "RPBE against r2SCAN": {"on_each_member's_sign": {"agree": 3, "disagree": 0}, "on_each_pair's_order": {"agree": 3, "disagree": 0}, "mean_difference": -7.07, "mean_absolute_difference_as_percent_of_the_mean_size": 22.2, "mean_absolute_difference_in_changes_between_members_as_percent_of_their_mean_size": 17.3}, "HSE06 against r2SCAN": {"on_each_member's_sign": {"agree": 3, "disagree": 0}, "on_each_pair's_order": {"agree": 3, "disagree": 0}, "mean_difference": 0.433, "mean_absolute_difference_as_percent_of_the_mean_size": 1.4, "mean_absolute_difference_in_changes_between_members_as_percent_of_their_mean_size": 5.8}}}, {"quantity": "the peak stress's change from the pure host's, in per cent", "methods_and_checks": ["The ideal strength is the first peak of the true stress against the engineering strain, along a path that keeps the cell's periodicity and the symmetry that the load leaves. It is an upper bound for a crystal with no defects, and real ones usually fail far below it. But where a guest's first peak comes at under 65% of the strain of the pure host's, its path is followed on, and a clearly higher peak is given in its place, unless the cell keeps a strain of over 5% along the load, or a change in energy of over 0.2 eV, once it's unloaded from there. Each functional followed its own path in VASP 6.6.1 (a patched build), but any value of HSE06's is an estimate from a single point. Earlier instabilities were tested only in the pure host. Values of this sort haven't been checked against measurements."], "members": [{"member": "Al", "r2SCAN": 10.3, "PBEsol": 10.4, "RPBE": 16.2}, {"member": "Sc", "r2SCAN": -19.9, "PBEsol": -19.6, "RPBE": -16.9}, {"member": "In", "r2SCAN": -13.5, "PBEsol": -13.1, "RPBE": -13.7}], "agreement": {"margin": 2.0, "all methods": {"on_each_member's_sign": {"agree": 3, "disagree": 0}, "on_each_pair's_order": {"agree": 3, "disagree": 0}}, "PBEsol against r2SCAN": {"on_each_member's_sign": {"agree": 3, "disagree": 0}, "on_each_pair's_order": {"agree": 3, "disagree": 0}, "mean_difference": 0.267, "mean_absolute_difference_as_percent_of_the_mean_size": 1.8, "mean_absolute_difference_in_changes_between_members_as_percent_of_their_mean_size": 1.0}, "RPBE against r2SCAN": {"on_each_member's_sign": {"agree": 3, "disagree": 0}, "on_each_pair's_order": {"agree": 3, "disagree": 0}, "mean_difference": 2.9, "mean_absolute_difference_as_percent_of_the_mean_size": 20.8, "mean_absolute_difference_in_changes_between_members_as_percent_of_their_mean_size": 20.2}}}]}